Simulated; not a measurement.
{"title": "Electromigration through the bulk of Cu2Al3: activation energies and diffusion coefficients", "crystal": {"formula": "Cu2Al3", "structure": "D513", "space group": "P-3m1 (164)", "r²SCAN conventional cell's edges in Å, and its angles": [4.102, 4.102, 4.992, 90.0, 90.0, 120.0]}, "method": "Plane-wave PAW DFT in our DFT code, in a periodic cell of 135 sites, at the perfect crystal's lattice at 0 K, with no spin–orbit coupling or zero-point energy. The learned potential PET-MAD proposed the starting structures, and gives none of the values. Structures and vibrations are r²SCAN's, without spin, with 0.25 eV of Gaussian smearing and k-points about 0.26 Å⁻¹ apart. Energies are single points on an interpolated mesh that is three times as fine, extrapolated from 0.15 eV of smearing to none, each with a search for lower electronic and magnetic states at 0.29 Å⁻¹. PBEsol and RPBE take those structures, scaled to their own volumes of the crystal. The smooth cutoff's middle is 450 eV in r²SCAN and 360 eV in the others. Each energy is corrected to zero pressure, by r²SCAN's stress and bulk modulus. Saddles are from climbing-image elastic bands, and each carrier counts only the lowest routes that were found.", "lab_check": "This method missed its lab check. The main method differed from the measured values of 12 energies of vacancies' formation and migration by 12% on average; 5 elements' activation energies of self-diffusion by 3% on average; 5 elements' diffusion coefficients at high temperatures by a factor of 6.9 on average (all too low); 7 tracers' activation energies in compounds by 27% on average (5 too high); and 4 tracers' diffusion coefficients in compounds by a factor of 110 on average (all too low). Those are in Al, Co, Cu, Mo, MoSi2, Ni2Si, Ni3Al, NiAl, TiAl and W, and we found no firm value for Ru, Rh or Ir. Only the compounds' tracers were outside our limits. Compounds were taken as exactly stoichiometric, though a slight excess of one element can move their energies by more than these misses.", "our_tests": "In r²SCAN, in five or six crystals of high symmetry, cells of over twice the size moved 24 single defects' formation energies by 2% on average (0.13 eV at most), and 10 vacancies' barriers by 2% (0.08 eV). One of those cells' 9 searches for an interstitial missed its lowest form, by 0.2 eV. Denser k-points moved such energies by under 1% on average, and prefactors by up to threefold. A second search, on another potential, repeated 20 of 20 defects' barriers, and VASP's single points differed on 13 by under 1% on average (0.04 eV at most). A search can still miss a lower form or route. ", "about": "A current moves atoms by biasing their diffusion, and this gives that diffusion through the bulk, from the listed carriers alone. Their walks' count of parallel paths can be threefold off. A narrow line's surfaces and boundaries are usually faster. An activation energy is the slope of an Arrhenius plot at 300 °C, and includes the carrier's formation. An element's D is its drift speed under a unit force on its atoms, times kT. It counts only net transport. Cycles that swap like atoms add nothing to it, so a tracer can diffuse many times faster, with a lower activation energy. The faster element's drift first changes the composition, while a void needs whole formula units to leave, whose D is that with the composition kept. The divacancy has one vacancy of each element, and an antisite's vacancy is on the sites that the antisite has joined. Defects are dilute and in equilibrium, which a real film may be far from at 400 °C or less. All methods take their entropies from r²SCAN's classical harmonic vibrations, with any under 1.0 THz raised to that, and with an even thermal expansion to first order. Electrons' and spins' entropies are left out. A compound's formation energies are effective ones: the slope of the Arrhenius plot of a defect's number at 300 °C, at a fixed composition, which is about zero for the defect that holds an excess. An excess of either element is held in solution, though a real crystal may shed it as another phase. The temperatures stand for a working chip, an accelerated test and the hottest step in making its wiring, at zero pressure. The current's force isn't calculated here.", "carriers that rest as other defects, in r²SCAN": {"Al vacancy": "Cu vacancy and Cu on Al's site", "Cu antisite with a vacancy": "Cu vacancy and 2 × Cu on Al's site", "divacancy": "2 × Cu vacancy and Cu on Al's site"}, "by composition": {"stoichiometric": {"in the basal plane": {"each carrier's activation energy at its limiting saddle, eV": {"Al vacancy": {"r²SCAN": 1.28, "PBEsol": 1.16}, "Cu vacancy": {"r²SCAN": 2.09, "PBEsol": 1.78}, "Al antisite with a vacancy": {"r²SCAN": 2.63, "PBEsol": 2.26}, "Cu antisite with a vacancy": {"r²SCAN": 1.62, "PBEsol": 1.48}, "divacancy": {"r²SCAN": 1.5, "PBEsol": 1.24}, "Al interstitial": {"r²SCAN": 2.11, "PBEsol": 1.85}, "Cu interstitial": {"r²SCAN": 1.71, "PBEsol": 1.52}}, "Al": {"set mainly, in r²SCAN at 300 °C, by the": "Al vacancy", "activation energy, eV": {"r²SCAN": 1.3, "PBEsol": 1.19, "spread": "0.11 eV, or 9% of their mean size"}, "r²SCAN prefactor, cm²/s": 0.01, "r²SCAN activation volume, in atoms' volumes": 0.94, "log10 of D, in cm²/s": {"100 °C": {"r²SCAN": -19.4, "PBEsol": -17.8, "spread": 1.6}, "300 °C": {"r²SCAN": -13.2, "PBEsol": -12.2, "spread": 1.0}, "400 °C": {"r²SCAN": -11.5, "PBEsol": -10.7, "spread": 0.8}}}, "Cu": {"set mainly, in r²SCAN at 300 °C, by the": "divacancy", "activation energy, eV": {"r²SCAN": 1.52, "PBEsol": 1.32, "spread": "0.20 eV, or 14% of their mean size"}, "r²SCAN prefactor, cm²/s": 0.05, "r²SCAN activation volume, in atoms' volumes": 0.99, "log10 of D, in cm²/s": {"100 °C": {"r²SCAN": -21.7, "PBEsol": -19.0, "spread": 2.7}, "300 °C": {"r²SCAN": -14.7, "PBEsol": -12.9, "spread": 1.8}, "400 °C": {"r²SCAN": -12.7, "PBEsol": -11.2, "spread": 1.5}}}, "whole formula units": {"set mainly, in r²SCAN at 300 °C, by the": "divacancy", "activation energy, eV": {"r²SCAN": 1.51, "PBEsol": 1.31, "spread": "0.21 eV, or 15% of their mean size"}, "r²SCAN prefactor, cm²/s": 0.1, "r²SCAN activation volume, in atoms' volumes": 0.99, "log10 of D, in cm²/s": {"100 °C": {"r²SCAN": -21.3, "PBEsol": -18.6, "spread": 2.7}, "300 °C": {"r²SCAN": -14.3, "PBEsol": -12.6, "spread": 1.7}, "400 °C": {"r²SCAN": -12.3, "PBEsol": -10.8, "spread": 1.5}}}}, "along c": {"each carrier's activation energy at its limiting saddle, eV": {"Al vacancy": {"r²SCAN": 1.3, "PBEsol": 1.18}, "Cu vacancy": {"r²SCAN": 2.36, "PBEsol": 2.04}, "Al antisite with a vacancy": {"r²SCAN": 3.39, "PBEsol": 2.98}, "Cu antisite with a vacancy": {"r²SCAN": 1.62, "PBEsol": 1.48}, "divacancy": {"r²SCAN": 1.53, "PBEsol": 1.39}, "Al interstitial": {"r²SCAN": 2.18, "PBEsol": 1.93}, "Cu interstitial": {"r²SCAN": 2.3, "PBEsol": 2.04}}, "Al": {"set mainly, in r²SCAN at 300 °C, by the": "Al vacancy", "activation energy, eV": {"r²SCAN": 1.29, "PBEsol": 1.18, "spread": "0.11 eV, or 9% of their mean size"}, "r²SCAN prefactor, cm²/s": 0.01, "r²SCAN activation volume, in atoms' volumes": 0.91, "log10 of D, in cm²/s": {"100 °C": {"r²SCAN": -19.4, "PBEsol": -18.0, "spread": 1.4}, "300 °C": {"r²SCAN": -13.3, "PBEsol": -12.4, "spread": 0.9}, "400 °C": {"r²SCAN": -11.6, "PBEsol": -10.8, "spread": 0.8}}}, "Cu": {"set mainly, in r²SCAN at 300 °C, by the": "divacancy", "activation energy, eV": {"r²SCAN": 1.53, "PBEsol": 1.39, "spread": "0.14 eV, or 9% of their mean size"}, "r²SCAN prefactor, cm²/s": 0.02, "r²SCAN activation volume, in atoms' volumes": 1.11, "log10 of D, in cm²/s": {"100 °C": {"r²SCAN": -22.3, "PBEsol": -20.4, "spread": 1.9}, "300 °C": {"r²SCAN": -15.1, "PBEsol": -13.8, "spread": 1.3}, "400 °C": {"r²SCAN": -13.1, "PBEsol": -12.0, "spread": 1.1}}}, "whole formula units": {"set mainly, in r²SCAN at 300 °C, by the": "divacancy", "activation energy, eV": {"r²SCAN": 1.52, "PBEsol": 1.39, "spread": "0.14 eV, or 9% of their mean size"}, "r²SCAN prefactor, cm²/s": 0.05, "r²SCAN activation volume, in atoms' volumes": 1.11, "log10 of D, in cm²/s": {"100 °C": {"r²SCAN": -21.9, "PBEsol": -20.0, "spread": 1.9}, "300 °C": {"r²SCAN": -14.7, "PBEsol": -13.4, "spread": 1.3}, "400 °C": {"r²SCAN": -12.7, "PBEsol": -11.6, "spread": 1.1}}}}}, "0.2 at.% more Al": {"in the basal plane": {"each carrier's activation energy at its limiting saddle, eV": {"Al vacancy": {"r²SCAN": 1.37, "PBEsol": 1.18}, "Cu vacancy": {"r²SCAN": 1.95, "PBEsol": 1.75}, "Al antisite with a vacancy": {"r²SCAN": 2.27, "PBEsol": 2.21}, "Cu antisite with a vacancy": {"r²SCAN": 1.93, "PBEsol": 1.53}, "divacancy": {"r²SCAN": 1.45, "PBEsol": 1.23}, "Al interstitial": {"r²SCAN": 2.02, "PBEsol": 1.84}, "Cu interstitial": {"r²SCAN": 1.85, "PBEsol": 1.54}}, "Al": {"set mainly, in r²SCAN at 300 °C, by the": "Al vacancy", "activation energy, eV": {"r²SCAN": 1.38, "PBEsol": 1.2, "spread": "0.18 eV, or 14% of their mean size"}, "r²SCAN prefactor, cm²/s": 0.06, "r²SCAN activation volume, in atoms' volumes": 1.03, "log10 of D, in cm²/s": {"100 °C": {"r²SCAN": -20.2, "PBEsol": -18.0, "spread": 2.2}, "300 °C": {"r²SCAN": -13.4, "PBEsol": -12.2, "spread": 1.2}, "400 °C": {"r²SCAN": -11.6, "PBEsol": -10.7, "spread": 0.9}}}, "Cu": {"set mainly, in r²SCAN at 300 °C, by the": "divacancy", "activation energy, eV": {"r²SCAN": 1.47, "PBEsol": 1.31, "spread": "0.17 eV, or 12% of their mean size"}, "r²SCAN prefactor, cm²/s": 0.02, "r²SCAN activation volume, in atoms' volumes": 0.99, "log10 of D, in cm²/s": {"100 °C": {"r²SCAN": -21.3, "PBEsol": -18.9, "spread": 2.4}, "300 °C": {"r²SCAN": -14.6, "PBEsol": -12.9, "spread": 1.7}, "400 °C": {"r²SCAN": -12.7, "PBEsol": -11.2, "spread": 1.5}}}, "whole formula units": {"set mainly, in r²SCAN at 300 °C, by the": "divacancy", "activation energy, eV": {"r²SCAN": 1.47, "PBEsol": 1.3, "spread": "0.17 eV, or 12% of their mean size"}, "r²SCAN prefactor, cm²/s": 0.05, "r²SCAN activation volume, in atoms' volumes": 0.99, "log10 of D, in cm²/s": {"100 °C": {"r²SCAN": -20.9, "PBEsol": -18.5, "spread": 2.4}, "300 °C": {"r²SCAN": -14.2, "PBEsol": -12.5, "spread": 1.7}, "400 °C": {"r²SCAN": -12.3, "PBEsol": -10.8, "spread": 1.5}}}}, "along c": {"each carrier's activation energy at its limiting saddle, eV": {"Al vacancy": {"r²SCAN": 1.39, "PBEsol": 1.2}, "Cu vacancy": {"r²SCAN": 2.23, "PBEsol": 2.01}, "Al antisite with a vacancy": {"r²SCAN": 3.03, "PBEsol": 2.92}, "Cu antisite with a vacancy": {"r²SCAN": 1.93, "PBEsol": 1.53}, "divacancy": {"r²SCAN": 1.49, "PBEsol": 1.38}, "Al interstitial": {"r²SCAN": 2.09, "PBEsol": 1.91}, "Cu interstitial": {"r²SCAN": 2.44, "PBEsol": 2.07}}, "Al": {"set mainly, in r²SCAN at 300 °C, by the": "Al vacancy", "activation energy, eV": {"r²SCAN": 1.38, "PBEsol": 1.2, "spread": "0.18 eV, or 14% of their mean size"}, "r²SCAN prefactor, cm²/s": 0.05, "r²SCAN activation volume, in atoms' volumes": 1.0, "log10 of D, in cm²/s": {"100 °C": {"r²SCAN": -20.3, "PBEsol": -18.3, "spread": 2.0}, "300 °C": {"r²SCAN": -13.4, "PBEsol": -12.4, "spread": 1.0}, "400 °C": {"r²SCAN": -11.6, "PBEsol": -10.9, "spread": 0.7}}}, "Cu": {"set mainly, in r²SCAN at 300 °C, by the": "divacancy", "activation energy, eV": {"r²SCAN": 1.48, "PBEsol": 1.38, "spread": "0.10 eV, or 7% of their mean size"}, "r²SCAN prefactor, cm²/s": 0.01, "r²SCAN activation volume, in atoms' volumes": 1.07, "log10 of D, in cm²/s": {"100 °C": {"r²SCAN": -21.8, "PBEsol": -20.2, "spread": 1.6}, "300 °C": {"r²SCAN": -15.0, "PBEsol": -13.8, "spread": 1.2}, "400 °C": {"r²SCAN": -13.1, "PBEsol": -12.0, "spread": 1.1}}}, "whole formula units": {"set mainly, in r²SCAN at 300 °C, by the": "divacancy", "activation energy, eV": {"r²SCAN": 1.48, "PBEsol": 1.38, "spread": "0.10 eV, or 7% of their mean size"}, "r²SCAN prefactor, cm²/s": 0.03, "r²SCAN activation volume, in atoms' volumes": 1.07, "log10 of D, in cm²/s": {"100 °C": {"r²SCAN": -21.4, "PBEsol": -19.8, "spread": 1.6}, "300 °C": {"r²SCAN": -14.6, "PBEsol": -13.4, "spread": 1.2}, "400 °C": {"r²SCAN": -12.7, "PBEsol": -11.6, "spread": 1.1}}}}}, "0.2 at.% more Cu": {"in the basal plane": {"each carrier's activation energy at its limiting saddle, eV": {"Al vacancy": {"r²SCAN": 1.23, "PBEsol": 1.15}, "Cu vacancy": {"r²SCAN": 2.18, "PBEsol": 1.8}, "Al antisite with a vacancy": {"r²SCAN": 2.86, "PBEsol": 2.32}, "Cu antisite with a vacancy": {"r²SCAN": 1.41, "PBEsol": 1.43}, "divacancy": {"r²SCAN": 1.53, "PBEsol": 1.24}, "Al interstitial": {"r²SCAN": 2.17, "PBEsol": 1.87}, "Cu interstitial": {"r²SCAN": 1.63, "PBEsol": 1.5}}, "Al": {"set mainly, in r²SCAN at 300 °C, by the": "Al vacancy", "activation energy, eV": {"r²SCAN": 1.24, "PBEsol": 1.17, "spread": "0.06 eV, or 5% of their mean size"}, "r²SCAN prefactor, cm²/s": 0.006, "r²SCAN activation volume, in atoms' volumes": 0.88, "log10 of D, in cm²/s": {"100 °C": {"r²SCAN": -18.8, "PBEsol": -17.6, "spread": 1.2}, "300 °C": {"r²SCAN": -13.1, "PBEsol": -12.2, "spread": 0.9}, "400 °C": {"r²SCAN": -11.5, "PBEsol": -10.6, "spread": 0.9}}}, "Cu": {"set mainly, in r²SCAN at 300 °C, by the": "divacancy", "activation energy, eV": {"r²SCAN": 1.54, "PBEsol": 1.32, "spread": "0.22 eV, or 15% of their mean size"}, "r²SCAN prefactor, cm²/s": 0.07, "r²SCAN activation volume, in atoms' volumes": 0.96, "log10 of D, in cm²/s": {"100 °C": {"r²SCAN": -21.8, "PBEsol": -19.1, "spread": 2.7}, "300 °C": {"r²SCAN": -14.7, "PBEsol": -12.9, "spread": 1.8}, "400 °C": {"r²SCAN": -12.7, "PBEsol": -11.2, "spread": 1.5}}}, "whole formula units": {"set mainly, in r²SCAN at 300 °C, by the": "divacancy", "activation energy, eV": {"r²SCAN": 1.54, "PBEsol": 1.31, "spread": "0.22 eV, or 16% of their mean size"}, "r²SCAN prefactor, cm²/s": 0.2, "r²SCAN activation volume, in atoms' volumes": 0.96, "log10 of D, in cm²/s": {"100 °C": {"r²SCAN": -21.4, "PBEsol": -18.7, "spread": 2.7}, "300 °C": {"r²SCAN": -14.3, "PBEsol": -12.6, "spread": 1.7}, "400 °C": {"r²SCAN": -12.3, "PBEsol": -10.8, "spread": 1.5}}}}, "along c": {"each carrier's activation energy at its limiting saddle, eV": {"Al vacancy": {"r²SCAN": 1.24, "PBEsol": 1.17}, "Cu vacancy": {"r²SCAN": 2.45, "PBEsol": 2.06}, "Al antisite with a vacancy": {"r²SCAN": 3.62, "PBEsol": 3.04}, "Cu antisite with a vacancy": {"r²SCAN": 1.41, "PBEsol": 1.43}, "divacancy": {"r²SCAN": 1.56, "PBEsol": 1.4}, "Al interstitial": {"r²SCAN": 2.24, "PBEsol": 1.94}, "Cu interstitial": {"r²SCAN": 2.22, "PBEsol": 2.02}}, "Al": {"set mainly, in r²SCAN at 300 °C, by the": "Al vacancy", "activation energy, eV": {"r²SCAN": 1.23, "PBEsol": 1.17, "spread": "0.06 eV, or 5% of their mean size"}, "r²SCAN prefactor, cm²/s": 0.005, "r²SCAN activation volume, in atoms' volumes": 0.85, "log10 of D, in cm²/s": {"100 °C": {"r²SCAN": -18.8, "PBEsol": -17.8, "spread": 1.0}, "300 °C": {"r²SCAN": -13.2, "PBEsol": -12.4, "spread": 0.8}, "400 °C": {"r²SCAN": -11.5, "PBEsol": -10.8, "spread": 0.7}}}, "Cu": {"set mainly, in r²SCAN at 300 °C, by the": "divacancy", "activation energy, eV": {"r²SCAN": 1.53, "PBEsol": 1.39, "spread": "0.14 eV, or 9% of their mean size"}, "r²SCAN prefactor, cm²/s": 0.02, "r²SCAN activation volume, in atoms' volumes": 1.13, "log10 of D, in cm²/s": {"100 °C": {"r²SCAN": -21.9, "PBEsol": -20.5, "spread": 1.4}, "300 °C": {"r²SCAN": -15.1, "PBEsol": -13.8, "spread": 1.3}, "400 °C": {"r²SCAN": -13.1, "PBEsol": -12.0, "spread": 1.1}}}, "whole formula units": {"set mainly, in r²SCAN at 300 °C, by the": "divacancy", "activation energy, eV": {"r²SCAN": 1.53, "PBEsol": 1.39, "spread": "0.14 eV, or 10% of their mean size"}, "r²SCAN prefactor, cm²/s": 0.06, "r²SCAN activation volume, in atoms' volumes": 1.13, "log10 of D, in cm²/s": {"100 °C": {"r²SCAN": -21.5, "PBEsol": -20.1, "spread": 1.4}, "300 °C": {"r²SCAN": -14.7, "PBEsol": -13.4, "spread": 1.3}, "400 °C": {"r²SCAN": -12.7, "PBEsol": -11.6, "spread": 1.1}}}}}}, "for reference, copper, calculated alike": {"set mainly, in r²SCAN at 300 °C, by the": "Cu vacancy", "activation energy, eV": {"r²SCAN": 1.96, "PBEsol": 2.07, "RPBE": 1.68, "spread": "0.39 eV, or 20% of their mean size"}, "r²SCAN prefactor, cm²/s": 0.05, "r²SCAN activation volume, in atoms' volumes": 0.83, "log10 of D, in cm²/s": {"100 °C": {"r²SCAN": -27.8, "PBEsol": -29.3, "RPBE": -24.1, "spread": 5.2}, "300 °C": {"r²SCAN": -18.6, "PBEsol": -19.5, "RPBE": -16.1, "spread": 3.4}, "400 °C": {"r²SCAN": -16.0, "PBEsol": -16.8, "RPBE": -13.9, "spread": 2.9}}}, "doubts": ["Some of these results are doubtful; see the notes after them."], "notes_on_the_results": {"doubts": ["For the Cu vacancy: The potential's search left paths untried or unsettled that might be lower.", "For the Al antisite with a vacancy: The potential's search left paths untried or unsettled that might be lower.", "For the Cu antisite with a vacancy: The potential's search left paths untried or unsettled that might be lower. One of its main hops, in some method, has a prefactor that is about a hundredfold or more from our hops' median. We haven't tested whether the harmonic approximation holds there, so what it carries may be far off.", "For the divacancy: The potential's search left paths untried or unsettled that might be lower.", "In RPBE one defect would take over 5% of the sites (stoichiometric) at some temperature up to 400 °C, so the dilute model gives no values there.", "In RPBE one defect would take over 5% of the sites (0.2 at.% more Al) at some temperature up to 400 °C, so the dilute model gives no values there.", "In RPBE one defect would take over 5% of the sites (0.2 at.% more Cu) at some temperature up to 400 °C, so the dilute model gives no values there."]}}